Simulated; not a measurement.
{"formula": "Li7N2At", "space_group": "R3m", "property": "band gap", "method": {"name": "HSE06, without phonons or spin–orbit coupling, but for the values that name the coupling", "program": "dft", "known_error": "In our tests on 150 semiconductors to which it gave 1 to 4 eV, HSE06 missed the measured gap by 0.3 eV on average, and was up to about 1 eV too narrow in ionic ones."}, "notes": ["HSE06's band edges were sought on its k-mesh, at points where the ground state's bands lie at or near their edges, and where its own levels pointed to a narrower gap. So a place that symmetry doesn't fix is usually taken from those bands, and is only rough.", "The change that spin–orbit coupling makes to the gap is from HSE06 made self-consistent with it.", "In our tests on 16 gaps under 4 eV, HSE06 with the coupling was 0.2 eV narrower than measured on average, and it can be 1 eV narrower in an ionic crystal.", "Coordinates of k are in the reciprocal axes of the conventional cell.", "The remaining notes are on the crystal's structure and ground state.", "Nearly all the compounds of At from which the hull is built are copies of like elements' compounds, so a missing competing phase is likelier than usual.", "Spin–orbit coupling, left out unless a result names it, is strong in At. In our r²SCAN tests it raised four astatides' formation energies by 0.2 eV per At atom, lowered KAtF₄'s by as much, and narrowed the astatides' gaps by up to 0.9 eV."], "values": {"band_gap_eV": 2.41, "gap_type": "indirect", "valence_top_at": "near k = (0.27, 0.42, 0.5)", "conduction_bottom_at": "Γ", "least_direct_gap_eV": 2.44, "least_direct_gap_at": "Γ", "band_gap_with_spin_orbit_eV": 2.28, "gap_type_with_spin_orbit": "direct, or nearly so", "least_direct_gap_with_spin_orbit_eV": 2.28}, "structure": {"cell": {"a": 7.337, "c": 18.078}, "sites": [["Li", "3a", 0, 0, 0], ["Li", "3a", 0, 0, 0.1137], ["Li", "9b", 0.1154, 0.8846, 0.4113], ["Li", "9b", 0.1406, 0.8594, 0.1758], ["Li", "9b", 0.1733, 0.8267, 0.7247], ["Li", "9b", 0.2128, 0.7872, 0.9611], ["N", "3a", 0, 0, 0.2257], ["N", "9b", 0.1538, 0.8462, 0.0628], ["At", "3a", 0, 0, 0.6015], ["At", "3a", 0, 0, 0.8416]], "relaxed_in": "r²SCAN", "starting_structure": "a guess, made by putting other elements into another crystal's structure, with its cell estimated from like compounds, by learned potentials and a fit to DFT's volumes"}, "ground_state": {"method": "r²SCAN", "program": "dft", "energy_above_hull_meV_per_atom": 0, "band_gap_eV": 1.95, "band_gap_with_spin_orbit_eV": 1.92, "magnetic_order": "none"}, "notes_on_the_results": {"notes": ["The remaining notes are on the crystal's structure and ground state.", "The crystal's relaxation began in space group Cm with 20 atoms in the primitive cell, and ended within 0.03 Å of the higher symmetry of space group R3m."]}, "run_times": {"this_property": ["HSE06 single point with band energies, 2 runs (20 atoms): 12 s (16 k-points, bands at 1 k-point) and 92 s (3×3×3 k-mesh, bands at 7 k-points) on 16 vCPUs.", "HSE06+SOC single point with band energies (20 atoms, 16 k-points, bands at 1 k-point): 4.3 min on 16 vCPUs (Intel Xeon).", "Together these used 96 vCPU-minutes."]}}